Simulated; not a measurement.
{"series": "Single impacts of O at 5 eV on bare faces of the class: layered, along the normal, aimed at a point 0.1 Å from the highest atom of the first element in the host's formula", "what_changes": "the material or face, and with it the cell", "about": "These values are gathered from the members' own records, and the series may have further members that aren't given here. A pair of members is compared in the methods that have both. The methods disagree on it if two put it in opposite orders, each by more than any stated margin, and it's otherwise too close to tell if one is within that margin. Signs are counted likewise. A percentage is null where the mean size is within the margin. Agreement between methods doesn't show that they're right.", "quantities": [{"quantity": "the share of its energy that the projectile takes away, in %", "methods_and_checks": ["Each value is from one trajectory of a neutral atom into a slab at rest, by Born–Oppenheimer dynamics in VASP in the functional that is named. It hasn't been checked against measurements. The periodic cells are small, which can change what leaves and the damage. Such cells were tested against much larger ones with Ar, on a learned potential. Where either cell lost an atom off its top, both lost as many in about 70%. The counts of broken bonds differed by 28% of their mean. Bonds are judged by distance."], "members": [{"member": "a free monolayer of h-BN", "note": "In r²SCAN: The O is reflected, and keeps 0.68 eV (13.6% of its energy). Nothing else leaves within 144 fs. No bond is left broken or new. Its own record lists a doubt.", "r²SCAN": 13.6}, {"member": "a monolayer of MoS₂", "note": "In r²SCAN: The O stays, and once relaxed lies 1.4 Å above the host's top, bonded to 1 S (1.48 Å). Nothing leaves within 565 fs. Once relaxed, the slab's remaining atoms are within 0.1 Å of their places, and no bond between them is broken or new. Its own record lists a doubt.", "r²SCAN": 0.0}]}, {"quantity": "the projectile's greatest depth beneath the host's highest atom, in Å", "methods_and_checks": ["Each value is from one trajectory of a neutral atom into a slab at rest, by Born–Oppenheimer dynamics in VASP in the functional that is named. It hasn't been checked against measurements."], "members": [{"member": "a free monolayer of h-BN", "note": "Its own record lists a doubt.", "r²SCAN": -1.16}, {"member": "a monolayer of MoS₂", "note": "Its own record lists a doubt.", "r²SCAN": -0.02}]}, {"quantity": "the greatest kinetic energy of any of the slab's atoms, in eV", "methods_and_checks": ["Each value is from one trajectory of a neutral atom into a slab at rest, by Born–Oppenheimer dynamics in VASP in the functional that is named. It hasn't been checked against measurements."], "members": [{"member": "a free monolayer of h-BN", "note": "Its own record lists a doubt.", "r²SCAN": 2.07}, {"member": "a monolayer of MoS₂", "note": "Its own record lists a doubt.", "r²SCAN": 3.35}]}, {"quantity": "the potential energy at the step with the greatest force on the projectile, in eV", "methods_and_checks": ["Single points in VASP on structures from one r²SCAN trajectory for each member, counted from the slab at rest and the projectile far away. All the methods share those structures, and what an impact leaves is partly chance, so their agreement doesn't make a jump between members a trend. No such energy has been checked against a measurement."], "members": [{"member": "a free monolayer of h-BN", "note": "Its own record lists a doubt.", "r²SCAN": 3.1, "r²SCAN+rVV10": 3.03, "PBEsol": 2.44, "RPBE": 3.43}, {"member": "a monolayer of MoS₂", "note": "Its own record lists a doubt.", "r²SCAN": 1.83, "r²SCAN+rVV10": 1.76, "PBEsol": 0.97, "RPBE": 2.13}], "agreement": {"margin": 0.2, "all methods": {"on_each_member's_sign": {"agree": 2, "disagree": 0}, "on_each_pair's_order": {"agree": 1, "disagree": 0}}, "r²SCAN+rVV10 against r²SCAN": {"on_each_member's_sign": {"agree": 2, "disagree": 0}, "on_each_pair's_order": {"agree": 1, "disagree": 0}, "mean_difference": -0.07, "mean_absolute_difference_as_percent_of_the_mean_size": 2.8, "mean_absolute_difference_in_changes_between_members_as_percent_of_their_mean_size": 0.0}, "PBEsol against r²SCAN": {"on_each_member's_sign": {"agree": 2, "disagree": 0}, "on_each_pair's_order": {"agree": 1, "disagree": 0}, "mean_difference": -0.76, "mean_absolute_difference_as_percent_of_the_mean_size": 30.8, "mean_absolute_difference_in_changes_between_members_as_percent_of_their_mean_size": 15.7}, "RPBE against r²SCAN": {"on_each_member's_sign": {"agree": 2, "disagree": 0}, "on_each_pair's_order": {"agree": 1, "disagree": 0}, "mean_difference": 0.315, "mean_absolute_difference_as_percent_of_the_mean_size": 12.8, "mean_absolute_difference_in_changes_between_members_as_percent_of_their_mean_size": 2.4}}}]}